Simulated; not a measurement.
{"material": "P-4m2 InGaSb₂(100) [zincblende (110)] on F-43m InAs(110)", "family": "junctions of semiconductors and insulators", "design": {"substrate": "InAs", "film": "InGaSb2", "fit": 1}, "method": "One abrupt interface between two stoichiometric slabs in vacuum, at 0 K, with the film strained to the substrate. Indices are on the axes of each space group's standard setting. Each crystal was relaxed beforehand in r²SCAN+rVV10 in VASP. The learned potential PET-MAD ranked its faces and endings, and with D3 chose the arrangement, and but for magnetic metals and some other magnets set the film's thinning and inner displacements and each slab's far face, which DFT holds as they are. r²SCAN+rVV10 in our DFT code (PAW, 480 eV, dipole correction) relaxed up to 6 Å on each side of the interface, and the same atoms of each slab alone, for up to three pairs of endings. The values are those of the pair with the highest work of separation less the cost of its two cuts, which is the potential's less what the bare slabs gain in DFT. Band edges are those of the unstrained bulk crystals in HSE06, plus any spin–orbit shift from r²SCAN in VASP, lined up by the atoms' potentials in each slab's middle, and followed to the interface along any field there.", "check_against_measurements": {"summary": "The valence offsets were compared with published measurements on 103 pairs, whatever face was measured, and the conduction offsets on 40, many of them derived from measured gaps. They were 0.91 and 0.93 eV off (root mean square). Half of the valence offsets were within 0.38 eV, but 19 missed by over 1 eV, and the worst by 3.9 eV. Sorted afterwards, those with a face that is said to be made neutral by a partly filled plane, or with a warning of a field, did no better than predicting no change, and those with a gap of over 6 eV were about 1.2 eV off. The work and the dipole are unchecked. About a fifth of the library was added after this comparison: most of its magnets, ordered alloys and semimetals, every crystal of over 24 atoms, and those with Pr, Nd or a noble gas.", "properties": {"valence offset": {"bar": "missed, with a mean error in a change of 0.92 eV, against a bar of 0.35 and 1.76 for predicting no change", "least_change_taken_as_resolved": "0.95 eV"}, "conduction offset": {"bar": "missed, with a mean error in a change of 0.70 eV, against a bar of 0.35 and 1.42 for predicting no change", "least_change_taken_as_resolved": "0.95 eV"}}}, "known_limit": "Our DFT code often warns that a k-mesh, which is shifted off Γ, lacks the crystal's symmetry. For 107 bulk crystals with that warning, the HSE06 gaps were within 0.1 eV of VASP's. Its effect on the slabs is untested.", "warnings": ["Under this face, InGaSb₂'s ordered cell has planes with unlike shares of In and Ga, where a random alloy's are alike. So its bare levels and the values belong to this ordering and ending, and needn't be the alloy's.", "InGaSb₂ is a small ordered cell, which stands for a crystal whose mixed atoms are usually disordered. Its gap and band edges may differ from a random one's by a few tenths of an eV.", "Nothing tests how far the two crystals would react in time, or whether this interface could be grown. Other faces, endings or oxygen contents can give very different values."], "caution": "Some of these results are doubtful; see the notes after them.", "substrate": {"formula": "InAs", "space_group": "F-43m", "lattice_lengths_A": [6.088, 6.088, 6.088], "face": "(110)", "cells_in_the_ending": 1, "outer_planes_before_relaxing": "InAs, InAs at 2.2 Å", "on_the_relaxed_bare_face": "each element's outermost atom lies at a depth of 0.0 Å for As and 0.7 Å for In", "hse06_gap_eV": 0.29, "r2scan_rvv10_gap_without_spin_orbit_coupling_eV": 0.12, "spin_orbit_coupling_included": true, "bare_ionisation_energy_eV": 5.13, "bare_electron_affinity_eV": 4.84}, "film": {"formula": "InGaSb2", "space_group": "P-4m2", "lattice_lengths_A": [4.445, 4.445, 6.388], "face": "(100)", "cells_in_the_ending": 1, "outer_planes_before_relaxing": "InSb, GaSb at 2.2 Å", "on_the_relaxed_bare_face": "each element's outermost atom lies at a depth of 0.0 Å for Sb, 0.7 Å for In and 2.5 Å for Ga", "note": "The lattice lengths are the unstrained crystal's, and the bare levels the strained film's.", "hse06_gap_eV": 0.11, "r2scan_rvv10_gap_without_spin_orbit_coupling_eV": 0.06, "spin_orbit_coupling_included": true, "bare_ionisation_energy_eV": 4.31, "bare_electron_affinity_eV": 4.2}, "fit": "1 cell of InGaSb₂(100) on 1 of InAs(110), with [010] along [1-10], in 26.2 Å² and 42 atoms; the film is strained by −3.1% and −4.7% in the plane and +3.2% along its normal", "values": {"valence_offset_eV": 0.66, "conduction_offset_eV": 0.49, "work_of_separation_J_per_m2": 1.3, "shortest_distance_across_A": 2.61, "interface_dipole_eV": -0.15, "alignment": "a broken gap (type III), with the lower conduction edge in InAs and the higher valence edge in InGaSb₂"}, "standard_errors": {"work_of_separation_J_per_m2": 0.01, "valence_offset_eV": 0.2, "conduction_offset_eV": 0.2, "interface_dipole_eV": 0.22, "shortest_distance_across_A": 0.08}, "definitions": {"valence_offset_eV": "The film's valence edge less the substrate's.", "conduction_offset_eV": "The film's conduction edge less the substrate's.", "work_of_separation_J_per_m2": "The energy to part the interface into two relaxed slabs, with the film still strained.", "shortest_distance_across_A": "The shortest distance between an atom of the substrate and one of the film.", "interface_dipole_eV": "How far joining raises the film's levels against the substrate's, from where a common vacuum level puts them.", "standard_errors": "Rough allowances for tied endings, a field in a slab, charge in r²SCAN's bands or a semimetal's gap on the k-mesh. They aren't statistical, and leave out the method's own error."}, "search": ["the learned potential PET-MAD, with D3's dispersion, relaxed 32 placings of 2 pairs of endings, and has a work of separation of 1.32 J/m² for this one", "InAs ends, before relaxing and in one cell of its face, in InAs, InAs at 2.2 Å", "InGaSb₂ ends, before relaxing and in one cell of its face, in InSb, GaSb at 2.2 Å", "InGaSb₂'s indices are on its ordered cell's axes, and its (100) is the (110) face of its parent zincblende"], "other_endings": ["in the same DFT with InGaSb₂ ending in GaSb, InSb at 2.2 Å, which ranks 0.01 J/m² behind: valence offset +0.68 eV, conduction offset +0.50 eV, dipole +0.03 eV and work of separation 1.29 J/m², with a bare ionisation energy of 4.48 eV for InGaSb₂ and Ga–As nearest across (its joined cell's furthest atom, of In, moved 0.08 Å; less sure, for charge in r²SCAN's own bands)", "another pair of endings ties with the first, in this ranking or in the potential's alone, so its values could have come first"], "bonding": "shortest distance across 2.61 Å (In–As, the film's atom first); contacts within 1.17 times their covalent radii and 0.7 Å of both atoms' shortest: In–As 3.8 per nm² at 2.61 Å, Sb–In 3.8 per nm² at 2.81 Å", "structure": {"cell_A": [[4.305, 0.0, 0.0], [0.0, 6.088, 0.0], [0.0, 0.0, 60.48]], "symbols": "In As In As In As In As In As In As In As In As In As In As In As Ga Sb In Sb Ga Sb In Sb Ga Sb In Sb Ga Sb In Sb Ga Sb In Sb", "substrate_atoms": 22, "positions_from_the_learned_potential_A": [[0.0, 0.43, 8.47], [2.16, 1.72, 7.74], [2.16, 3.03, 10.05], [0.01, 4.55, 10.17], [0.0, 0.02, 12.32], [2.16, 1.55, 12.26], [2.15, 3.04, 14.44], [0.0, 4.57, 14.44], [4.3, 6.09, 16.59], [2.15, 1.52, 16.59], [2.15, 3.04, 18.74], [4.3, 4.57, 18.74], [0.0, 0.0, 20.9], [2.15, 1.52, 20.9], [2.15, 3.04, 23.05], [0.0, 4.57, 23.05], [4.3, 0.01, 25.19], [2.15, 1.52, 25.19], [2.14, 3.06, 27.31], [4.3, 4.57, 27.34], [4.29, 0.01, 29.47], [2.14, 1.51, 29.44], [4.27, 0.29, 51.84], [2.12, 1.48, 52.74], [2.13, 2.78, 50.21], [4.29, 4.53, 50.0], [4.28, 5.93, 47.78], [2.13, 1.32, 47.79], [2.13, 2.88, 45.49], [4.28, 4.59, 45.49], [4.28, 5.93, 43.2], [2.13, 1.32, 43.2], [2.13, 2.88, 40.9], [4.28, 4.59, 40.9], [4.28, 5.93, 38.61], [2.13, 1.32, 38.61], [2.13, 2.85, 36.29], [4.28, 4.56, 36.35], [4.29, 5.92, 34.09], [2.14, 1.31, 33.99], [2.14, 2.86, 31.66], [4.29, 4.57, 31.84]], "relaxed_positions_A": [[0.0, 0.43, 8.47], [2.16, 1.72, 7.74], [2.16, 3.03, 10.05], [0.01, 4.55, 10.17], [0.0, 0.02, 12.32], [2.16, 1.55, 12.26], [2.15, 3.04, 14.44], [0.0, 4.57, 14.44], [4.3, 6.09, 16.59], [2.15, 1.52, 16.59], [2.15, 3.04, 18.74], [4.3, 4.57, 18.74], [0.0, 0.0, 20.9], [2.15, 1.52, 20.9], [2.15, 3.04, 23.05], [0.0, 4.57, 23.05], [4.3, 0.01, 25.19], [2.15, 1.52, 25.19], [2.14, 3.06, 27.33], [4.3, 4.57, 27.34], [4.29, 0.01, 29.49], [2.14, 1.51, 29.44], [4.28, 0.3, 51.86], [2.13, 1.49, 52.77], [2.14, 2.78, 50.23], [4.29, 4.54, 50.03], [4.29, 5.94, 47.81], [2.13, 1.32, 47.81], [2.13, 2.88, 45.52], [4.29, 4.59, 45.52], [4.29, 5.94, 43.22], [2.13, 1.32, 43.22], [2.13, 2.88, 40.93], [4.29, 4.59, 40.93], [4.29, 5.94, 38.63], [2.13, 1.32, 38.64], [2.13, 2.86, 36.31], [4.29, 4.57, 36.37], [4.29, 5.92, 34.11], [2.14, 1.31, 34.01], [2.14, 2.86, 31.68], [4.29, 4.56, 31.84]], "largest_force_eV_per_A": 0.021}, "notes_on_the_results": {"warnings": ["r²SCAN all but closes InAs's gap, so its edges are less sure.", "r²SCAN inverts InGaSb₂'s bands, at least with spin–orbit coupling, so its shifts are those of its p and s levels at Γ, which were told apart once beforehand. Its edges are less sure for that.", "In r²SCAN's narrower gaps the two crystals' bands overlap, so charge that passes between them may make the offsets too small."]}, "run_times": ["structure search with the learned potential PET-MAD and D3 (42 atoms): 99 s on 16 vCPUs (AMD EPYC).", "r²SCAN+rVV10 potentials and edges of a bulk crystal in our DFT code, 2 runs (2 to 4 atoms): 4 s each on 16 vCPUs (AMD EPYC).", "HSE06 band edges of a bulk crystal in our DFT code, 2 runs (2 to 4 atoms): 6 s each on 16 vCPUs (AMD EPYC).", "r²SCAN+rVV10 relaxation of a slab in our DFT code, 5 runs (20 to 42 atoms): 17 to 65 s each on 16 vCPUs (AMD EPYC).", "r²SCAN+rVV10 single point of a slab in our DFT code, 5 runs (20 to 42 atoms): 14 to 53 s each on 16 vCPUs (AMD EPYC)."]}